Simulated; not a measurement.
{"property": "segregation of a dopant, solute or vacancy to a planar fault", "host": "SiC", "host_structure": "6H", "fault": "single Shockley stacking fault (4,2) on (0 0 0 1)", "guest": "interstitial Li, at a charge of +1", "series": ["Interstitials at the single Shockley stacking fault (4,2) on (0 0 0 1) in 6H-SiC"], "definition": "A segregation energy is that of the cell with the guest at a site, less that with it at the reference, 12.3 Å from the fault's middle. A negative one means that the fault binds the guest. The fault's numbers are Zhdanov's, counted towards the Si face. The cell has a uniform background of opposite charge, and no free carriers. The record is for this charge alone, which needn't be the stable one. The fault is polar: in r²SCAN an electron's potential energy steps by +0 eV across it, as the height rises towards the cation face. So a positive guest lies 0.000 eV higher anywhere below the fault, until free carriers screen the step. Its energies are shifted to count from the crystal on the other side, with the repeated cell's own field taken out. Every method takes r²SCAN's step, so they agree more than they otherwise would.", "method": "r²SCAN, with plane waves and PAW, in a fixed periodic cell of 288 sites, in which the faults lie 30 Å apart and the guest 10.7 Å from its images. The learned potential PET-MAD, which knows no charge, relaxed 37 starts, in the empty spheres and bonds near the fault and far from it. r²SCAN relaxed every atom from 28 starts, among them the potential's lowest forms, shaken and without symmetry. The plane waves faded out smoothly about a cutoff of 390 eV, with Gaussian smearing of 0.01 eV, and energies are taken to zero width. The k-mesh was 2×2×1, shifted off Γ. The DFT code's search for lower electronic states ran on each final structure, and included magnetic ones. HSE06 and PBEsol repeated the main sites as single points on r²SCAN's structures, at 390 and 390 eV. The structures were scaled by 1.000 for PBEsol, which brings the pure host to that functional's own volume. There is no spin–orbit coupling, and no vibration or temperature. Neighbours are listed out to 2.30 Å, or to 1.22 times the nearest one's distance if that is more.", "known_errors": "No segregation energy has been checked against a measurement. Wider or longer cells moved ten guests' energies by 0.003 eV (3%) on average, and at most by 0.019. A search with about three times the starts, and harder shakes, changed one of 32 cases drawn at random by over 0.01 eV: an interstitial H, by 0.08. None of those guests had a lone pair.", "segregation_energy_on_the_lowest_site_found_near_the_fault's_middle_eV": {"r2SCAN": 0.0, "HSE06": 0.0, "PBEsol": 0.0}, "agreement": "Every method is within 0.01 of zero.", "sites": [{"height_ang": 0.31, "segregation_energy_eV": {"r2SCAN": 0.068}, "r2SCAN": {"neighbours_ang": "4 C at 1.889, 6 Si at 2.265", "bader_charge_e": 0.81, "gap_on_a_mesh_that_misses_the_band_edges_eV": 2.13}}, {"height_ang": -0.31, "segregation_energy_eV": {"r2SCAN": 1.485}, "r2SCAN": {"neighbours_ang": "4 Si at 2.037, 3 C at 2.157, 3 C at 2.166", "bader_charge_e": 0.81, "gap_on_a_mesh_that_misses_the_band_edges_eV": 2.11}}, {"height_ang": -2.21, "segregation_energy_eV": {"r2SCAN": 0.035, "HSE06": 0.037, "PBEsol": 0.034}, "r2SCAN": {"neighbours_ang": "4 C at 1.890, 6 Si at 2.264", "bader_charge_e": 0.81, "gap_on_a_mesh_that_misses_the_band_edges_eV": 2.11}}, {"height_ang": 2.68, "segregation_energy_eV": {"r2SCAN": 0.275}, "r2SCAN": {"neighbours_ang": "3 C at 1.940, 3 Si at 2.201, 3 Si at 2.337", "bader_charge_e": 0.83, "gap_on_a_mesh_that_misses_the_band_edges_eV": 2.24}}, {"height_ang": -2.83, "segregation_energy_eV": {"r2SCAN": 1.458}, "r2SCAN": {"neighbours_ang": "4 Si at 2.036, 3 C at 2.159, 3 C at 2.165", "bader_charge_e": 0.81, "gap_on_a_mesh_that_misses_the_band_edges_eV": 2.12}}, {"height_ang": -4.72, "segregation_energy_eV": {"r2SCAN": 0.0, "HSE06": 0.0, "PBEsol": 0.0}, "r2SCAN": {"neighbours_ang": "4 C at 1.888, 6 Si at 2.264", "bader_charge_e": 0.81, "gap_on_a_mesh_that_misses_the_band_edges_eV": 2.16}}, {"height_ang": 4.72, "segregation_energy_eV": {"r2SCAN": 1.443}, "r2SCAN": {"neighbours_ang": "4 Si at 2.038, 3 C at 2.156, 3 C at 2.164", "bader_charge_e": 0.81, "gap_on_a_mesh_that_misses_the_band_edges_eV": 2.36}}, {"height_ang": -12.28, "role": "the reference", "stands_at_eV": 0.0, "r2SCAN": {"neighbours_ang": "4 C at 1.889, 6 Si at 2.264", "bader_charge_e": 0.81, "gap_on_a_mesh_that_misses_the_band_edges_eV": 2.35}}, {"height_ang": 12.28, "segregation_energy_eV": {"r2SCAN": 1.442}, "r2SCAN": {"neighbours_ang": "4 Si at 2.037, 3 C at 2.157, 3 C at 2.166", "bader_charge_e": 0.81, "gap_on_a_mesh_that_misses_the_band_edges_eV": 2.33}}, {"height_ang": 12.9, "segregation_energy_eV": {"r2SCAN": 0.025}, "r2SCAN": {"neighbours_ang": "4 C at 1.889, 6 Si at 2.265", "bader_charge_e": 0.81, "gap_on_a_mesh_that_misses_the_band_edges_eV": 2.35}}, {"height_ang": -12.9, "segregation_energy_eV": {"r2SCAN": 1.415}, "r2SCAN": {"neighbours_ang": "4 Si at 2.036, 4 C at 2.159, 2 C at 2.163", "bader_charge_e": 0.81, "gap_on_a_mesh_that_misses_the_band_edges_eV": 2.38}}, {"height_ang": -14.94, "segregation_energy_eV": {"r2SCAN": 0.231}, "r2SCAN": {"neighbours_ang": "3 C at 1.940, 3 Si at 2.202, 3 Si at 2.337", "bader_charge_e": 0.83, "gap_on_a_mesh_that_misses_the_band_edges_eV": 2.42}}], "clean_fault_r2SCAN": {"energy_mJ_per_m2": 2.3, "expansion_along_the_normal_ang": 0.0, "volume_for_each_site_ang3": 10.33}, "perfect_crystal_r2SCAN": {"space_group": "P6_3mc (186)", "unstrained_cell_to_which_the_indices_refer": {"a_ang": 3.079, "b_ang": 3.079, "c_ang": 15.107, "alpha": 90.0, "beta": 90.0, "gamma": 120.0}, "bulk_modulus_at_fixed_shape_and_sites_GPa": 227, "unstrained_gap_eV": 2.4}, "structures_r2SCAN": {"about": "The atoms are those nearest the guest, in Å from it, with z along the fault's normal.", "cell_ang": [[9.236, -5.332, 0.0], [0.0, 10.664, 0.0], [-1.539, -0.889, 30.214]], "at_a_height_of_-4.72_ang": ["Li 0.000 0.000 0.000", "C 1.542 0.890 0.629", "C 0.000 -1.781 0.629", "C -1.542 0.890 0.629", "C 0.000 0.000 -1.890", "Si -1.599 -0.923 1.309", "Si 1.599 -0.923 1.309", "Si 0.000 1.846 1.309", "Si 1.598 0.922 -1.313", "Si 0.000 -1.845 -1.313", "Si -1.598 0.922 -1.313"], "at_the_reference": ["Li 0.000 0.000 0.000", "C 1.542 -0.890 0.629", "C 0.000 1.781 0.629", "C -1.542 -0.890 0.629", "C 0.000 0.000 -1.890", "Si -1.599 0.923 1.309", "Si 1.599 0.923 1.309", "Si 0.000 -1.846 1.309", "Si -1.598 -0.922 -1.313", "Si 1.598 -0.922 -1.313", "Si 0.000 1.845 -1.313"]}, "run_times": ["r²SCAN relaxation of the perfect crystal, in the DFT code (12 atoms): 18 s on 8 vCPUs (AMD EPYC).", "r²SCAN relaxation of a fault, with single points of it and of the perfect crystal, in the DFT code, 2 runs (24 to 36 atoms): 71 to 81 s each on 16 vCPUs (AMD EPYC, Intel Xeon 6975P-C).", "a search of a guest's sites and forms on the learned potential PET-MAD (288 atoms): 315 s on 16 vCPUs (AMD EPYC).", "r²SCAN runs of the wide cell without a guest, in the DFT code, 2 runs (288 atoms): 17 to 174 s each on 16 vCPUs (AMD EPYC 9755, Intel Xeon).", "r²SCAN relaxation and single point of a guest at one site, in the DFT code, 28 runs (289 atoms): 175 to 429 s each on 16 vCPUs (AMD EPYC, Intel Xeon).", "HSE06 single points on r²SCAN's structures, in the DFT code (289 atoms): 42 s on one H100.", "PBEsol search for the perfect crystal's volume, in the DFT code (12 atoms): 4 s on 8 vCPUs (AMD EPYC).", "PBEsol single points on r²SCAN's structures, in the DFT code, 3 runs (289 atoms): 93 to 196 s each on 16 vCPUs (AMD EPYC, Intel Xeon)."]}